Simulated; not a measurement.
{"series": "added HCl, on bare α-MoO₃(010)", "what_changes": "the coverage", "about": "These values are gathered from the members' own records, and the series may have further members that aren't given here. A pair of members is compared in the methods that have both. The methods disagree on it if two put it in opposite orders, each by more than any stated margin, and it's otherwise too close to tell if one is within that margin. Signs are counted likewise. A percentage is null where the mean size is within the margin. Agreement between methods doesn't show that they're right.", "quantities": [{"quantity": "the mean energy of HCl(g) → HCl(surface, split or whole), in eV", "methods_and_checks": ["r²SCAN+rVV10, on the lowest structures that a search on learned potentials and DFT's relaxations found. A mean or a change counts from the starting surface. RPBE, rev-vdW-DF2 and HSE06 are single points on the r²SCAN+rVV10 structures and lattice, and of those only rev-vdW-DF2 has dispersion. The cell keeps the untreated lattice, so a modified layer can be strained. Energies have no zero-point, thermal or spin–orbit terms, and none is a barrier. These values haven't been checked against measurements."], "members": [{"member": "0.8 per nm², or 1/9 for each (1×1) cell of the unreconstructed face", "note": "The added atoms lie on the surface, and break none of its back bonds. Still whole: 1 of the 1 HCl.", "r²SCAN+rVV10": -0.19, "RPBE": 0.14, "rev-vdW-DF2": -0.14, "HSE06": 0.01}, {"member": "1.5 per nm², or 2/9 for each (1×1) cell of the unreconstructed face", "note": "The added atoms lie on the surface, and break none of its back bonds. Still whole: 2 of the 2 HCl.", "r²SCAN+rVV10": -0.23, "RPBE": 0.12, "rev-vdW-DF2": -0.18, "HSE06": -0.01}, {"member": "3.1 per nm², or 4/9 for each (1×1) cell of the unreconstructed face", "note": "Back bonds broken in the cell: 4. Added atoms that lie beneath a neighbour, other than H on N, O or a halogen: 1. Atoms other than H, N, O, S and halogens that lie over 1.2 Å from the starting places that they best match: 1 Mo (up to 5.8 Å; 1 lifted by over 1.5 Å, and at most 4.0). Still whole: 0 of the 4 HCl. Formed, and still on the surface: 1 H₂O (1 bonded to an atom of the surface).", "r²SCAN+rVV10": -0.35, "RPBE": 0.02, "rev-vdW-DF2": -0.29, "HSE06": -0.18}, {"member": "5.4 per nm², or 7/9 for each (1×1) cell of the unreconstructed face", "note": "Back bonds broken in the cell: 7. Added atoms that lie beneath a neighbour, other than H on N, O or a halogen: 1. Atoms other than H, N, O, S and halogens that lie over 1.2 Å from the starting places that they best match: 3 Mo (up to 4.9 Å; 3 lifted by over 1.5 Å, and at most 4.2). Still whole: 0 of the 7 HCl. Formed, and still on the surface: 1 H₂O and 1 H₃O⁺.", "r²SCAN+rVV10": -0.34, "RPBE": -0.12, "rev-vdW-DF2": -0.32, "HSE06": -0.22}, {"member": "7.0 per nm², or 1 for each (1×1) cell of the unreconstructed face", "note": "Back bonds broken in the cell: 8. Added atoms that lie beneath a neighbour, other than H on N, O or a halogen: 3. Atoms other than H, N, O, S and halogens that lie over 1.2 Å from the starting places that they best match: 3 Mo (up to 4.7 Å; 3 lifted by over 1.5 Å, and at most 4.2). Still whole: 0 of the 9 HCl. Formed, and still on the surface: 1 H₂O (1 bonded to an atom of the surface) and 2 H₃O⁺.", "r²SCAN+rVV10": -0.42, "RPBE": -0.09, "rev-vdW-DF2": -0.38, "HSE06": -0.25}, {"member": "10.8 per nm², or 14/9 for each (1×1) cell of the unreconstructed face", "note": "Back bonds broken in the cell: 9. Added atoms that lie beneath a neighbour, other than H on N, O or a halogen: 3. Atoms other than H, N, O, S and halogens that lie over 1.2 Å from the starting places that they best match: 3 Mo (up to 6.1 Å; 3 lifted by over 1.5 Å, and at most 5.9). Still whole: 1 of the 14 HCl. Formed, and still on the surface: 4 H₂O (2 bonded to an atom of the surface) and 1 H₃O⁺.", "r²SCAN+rVV10": -0.41, "RPBE": -0.06, "rev-vdW-DF2": -0.36, "HSE06": -0.22}], "agreement": {"margin": 0.03, "all methods": {"on_each_member's_sign": {"agree": 3, "disagree": 2, "too_close_to_tell": 1}, "on_each_pair's_order": {"agree": 10, "disagree": 1, "too_close_to_tell": 4}}, "RPBE against r²SCAN+rVV10": {"on_each_member's_sign": {"agree": 3, "disagree": 2, "too_close_to_tell": 1}, "on_each_pair's_order": {"agree": 10, "disagree": 1, "too_close_to_tell": 4}, "mean_difference": 0.325, "mean_absolute_difference_as_percent_of_the_mean_size": 100.5, "mean_absolute_difference_in_changes_between_members_as_percent_of_their_mean_size": 48.8}, "rev-vdW-DF2 against r²SCAN+rVV10": {"on_each_member's_sign": {"agree": 6, "disagree": 0}, "on_each_pair's_order": {"agree": 13, "disagree": 0, "too_close_to_tell": 2}, "mean_difference": 0.045, "mean_absolute_difference_as_percent_of_the_mean_size": 13.9, "mean_absolute_difference_in_changes_between_members_as_percent_of_their_mean_size": 13.5}, "HSE06 against r²SCAN+rVV10": {"on_each_member's_sign": {"agree": 4, "disagree": 0, "too_close_to_tell": 2}, "on_each_pair's_order": {"agree": 10, "disagree": 0, "too_close_to_tell": 5}, "mean_difference": 0.178, "mean_absolute_difference_as_percent_of_the_mean_size": 55.2, "mean_absolute_difference_in_changes_between_members_as_percent_of_their_mean_size": 35.9}}}, {"quantity": "the rise of the vacuum level over the slab's inside, in eV", "methods_and_checks": [{"for": ["0.8 per nm², or 1/9 for each (1×1) cell of the unreconstructed face", "1.5 per nm², or 2/9 for each (1×1) cell of the unreconstructed face"], "about": "r²SCAN+rVV10, on the lowest structures that a search on learned potentials and DFT's relaxations found. A mean or a change counts from the starting surface. RPBE, rev-vdW-DF2 and HSE06 are single points on the r²SCAN+rVV10 structures and lattice, and of those only rev-vdW-DF2 has dispersion. The cell keeps the untreated lattice, so a modified layer can be strained. Energies have no zero-point, thermal or spin–orbit terms, and none is a barrier. These values haven't been checked against measurements."}, {"for": ["3.1 per nm², or 4/9 for each (1×1) cell of the unreconstructed face", "5.4 per nm², or 7/9 for each (1×1) cell of the unreconstructed face", "7.0 per nm², or 1 for each (1×1) cell of the unreconstructed face", "10.8 per nm², or 14/9 for each (1×1) cell of the unreconstructed face"], "about": "r²SCAN+rVV10, on the lowest structures that a search on learned potentials and DFT's relaxations found. A mean or a change counts from the starting surface. RPBE, rev-vdW-DF2 and HSE06 are single points on the r²SCAN+rVV10 structures and lattice, and of those only rev-vdW-DF2 has dispersion. The cell keeps the untreated lattice, so a modified layer can be strained. Energies have no zero-point, thermal or spin–orbit terms, and none is a barrier. These values haven't been checked against measurements. A rebuilt layer's shift of levels depends on the structure that its search ended in, which all the methods share. In 76 such layers a second search moved it by a mean 22% (0.24 eV) in r²SCAN+rVV10, and by up to 2 eV, with a change of sign. It moved 78 plain overlayers' shifts by a mean 4%, and seven of those by 0.05 to 0.5 eV."}], "members": [{"member": "0.8 per nm², or 1/9 for each (1×1) cell of the unreconstructed face", "r²SCAN+rVV10": 0.02, "RPBE": 0.02, "rev-vdW-DF2": 0.01, "HSE06": 0.03}, {"member": "1.5 per nm², or 2/9 for each (1×1) cell of the unreconstructed face", "r²SCAN+rVV10": 0.0, "RPBE": 0.0, "rev-vdW-DF2": -0.01, "HSE06": 0.01}, {"member": "3.1 per nm², or 4/9 for each (1×1) cell of the unreconstructed face", "r²SCAN+rVV10": -1.1, "RPBE": -1.08, "rev-vdW-DF2": -1.08, "HSE06": -1.1}, {"member": "5.4 per nm², or 7/9 for each (1×1) cell of the unreconstructed face", "r²SCAN+rVV10": -0.43, "RPBE": -0.4, "rev-vdW-DF2": -0.44, "HSE06": -0.41}, {"member": "7.0 per nm², or 1 for each (1×1) cell of the unreconstructed face", "r²SCAN+rVV10": -0.67, "RPBE": -0.62, "rev-vdW-DF2": -0.68, "HSE06": -0.66}, {"member": "10.8 per nm², or 14/9 for each (1×1) cell of the unreconstructed face", "r²SCAN+rVV10": -0.58, "RPBE": -0.52, "rev-vdW-DF2": -0.6, "HSE06": -0.58}], "agreement": {"margin": 0.03, "all methods": {"on_each_member's_sign": {"agree": 4, "disagree": 0, "too_close_to_tell": 2}, "on_each_pair's_order": {"agree": 14, "disagree": 0, "too_close_to_tell": 1}}, "RPBE against r²SCAN+rVV10": {"on_each_member's_sign": {"agree": 4, "disagree": 0, "too_close_to_tell": 2}, "on_each_pair's_order": {"agree": 14, "disagree": 0, "too_close_to_tell": 1}, "mean_difference": 0.0267, "mean_absolute_difference_as_percent_of_the_mean_size": 5.7, "mean_absolute_difference_in_changes_between_members_as_percent_of_their_mean_size": 5.9}, "rev-vdW-DF2 against r²SCAN+rVV10": {"on_each_member's_sign": {"agree": 4, "disagree": 0, "too_close_to_tell": 2}, "on_each_pair's_order": {"agree": 14, "disagree": 0, "too_close_to_tell": 1}, "mean_difference": -0.00667, "mean_absolute_difference_as_percent_of_the_mean_size": 2.9, "mean_absolute_difference_in_changes_between_members_as_percent_of_their_mean_size": 2.6}, "HSE06 against r²SCAN+rVV10": {"on_each_member's_sign": {"agree": 4, "disagree": 0, "too_close_to_tell": 2}, "on_each_pair's_order": {"agree": 14, "disagree": 0, "too_close_to_tell": 1}, "mean_difference": 0.00833, "mean_absolute_difference_as_percent_of_the_mean_size": 1.8, "mean_absolute_difference_in_changes_between_members_as_percent_of_their_mean_size": 1.7}}}, {"quantity": "the energy to take off H₂O(g), in eV", "methods_and_checks": ["r²SCAN+rVV10. Each value is one local removal from the lowest structure that a search found, with ligands from within 5 Å. What stays behind was only relaxed, so a value is an upper bound, and can jump by several eV between members with the atom that was within reach and how well its hole heals. All the methods share those structures, so their agreement doesn't make such a jump a trend in etching. None has been checked against a measurement. RPBE, rev-vdW-DF2 and HSE06 are single points on the r²SCAN+rVV10 structures and lattice, and of those only rev-vdW-DF2 has dispersion. The cell keeps the untreated lattice, so a modified layer can be strained. Energies have no zero-point, thermal or spin–orbit terms, and none is a barrier."], "members": [{"member": "1.5 per nm², or 2/9 for each (1×1) cell of the unreconstructed face", "note": "Bonds cut: 1 Mo–O and 2 Cl–H. It had none of its 2 ligands, and took 2 from other atoms.", "r²SCAN+rVV10": 1.05, "RPBE": 1.24, "rev-vdW-DF2": 0.99, "HSE06": 1.17}, {"member": "3.1 per nm², or 4/9 for each (1×1) cell of the unreconstructed face", "note": "Bonds cut: 1 Mo–O and 2 O–H. It had none of its 2 ligands, and took 2 from other atoms.", "r²SCAN+rVV10": 1.18, "RPBE": 0.42, "rev-vdW-DF2": 1.04, "HSE06": 0.87}, {"member": "5.4 per nm², or 7/9 for each (1×1) cell of the unreconstructed face", "note": "Bonds cut: 1 Mo–O and 2 O–H. It had none of its 2 ligands, and took 2 from other atoms. With the rest in its lowest known form it would be 1.03 eV in r²SCAN+rVV10. Its own record lists a doubt.", "r²SCAN+rVV10": 3.8, "RPBE": 3.35, "rev-vdW-DF2": 3.74, "HSE06": 3.61}, {"member": "7.0 per nm², or 1 for each (1×1) cell of the unreconstructed face", "note": "Bonds cut: 1 Mo–O and 2 O–H. It had none of its 2 ligands, and took 2 from other atoms.", "r²SCAN+rVV10": 0.97, "RPBE": 0.38, "rev-vdW-DF2": 0.85, "HSE06": 0.72}, {"member": "10.8 per nm², or 14/9 for each (1×1) cell of the unreconstructed face", "note": "Bonds cut: none. It had 2 of its 2 ligands already.", "r²SCAN+rVV10": 0.68, "RPBE": 0.15, "rev-vdW-DF2": 0.61, "HSE06": 0.4}], "agreement": {"margin": 0.03, "all methods": {"on_each_member's_sign": {"agree": 5, "disagree": 0}, "on_each_pair's_order": {"agree": 9, "disagree": 1}}, "RPBE against r²SCAN+rVV10": {"on_each_member's_sign": {"agree": 5, "disagree": 0}, "on_each_pair's_order": {"agree": 9, "disagree": 1}, "mean_difference": -0.428, "mean_absolute_difference_as_percent_of_the_mean_size": 32.8, "mean_absolute_difference_in_changes_between_members_as_percent_of_their_mean_size": 31.6}, "rev-vdW-DF2 against r²SCAN+rVV10": {"on_each_member's_sign": {"agree": 5, "disagree": 0}, "on_each_pair's_order": {"agree": 10, "disagree": 0}, "mean_difference": -0.09, "mean_absolute_difference_as_percent_of_the_mean_size": 5.9, "mean_absolute_difference_in_changes_between_members_as_percent_of_their_mean_size": 3.4}, "HSE06 against r²SCAN+rVV10": {"on_each_member's_sign": {"agree": 5, "disagree": 0}, "on_each_pair's_order": {"agree": 9, "disagree": 1}, "mean_difference": -0.182, "mean_absolute_difference_as_percent_of_the_mean_size": 15.0, "mean_absolute_difference_in_changes_between_members_as_percent_of_their_mean_size": 14.7}}}]}